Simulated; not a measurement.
{"property": "nucleation of a metal on a surface: a small cluster, flat against heaped", "metal": "Cu", "atoms": 3, "substrate": "α-cristobalite SiO₂(101) with 4.9 F per nm²", "series": ["Cu clusters on α-cristobalite SiO₂(101) with 4.9 F per nm², by the number of atoms", "Clusters of 3 atoms on α-cristobalite SiO₂(101) with 4.9 F per nm², by the metal", "Clusters of 3 Cu atoms, by the substrate"], "slab": "The slab was cut from the bulk crystal, with two sheets of tetrahedra. Its lowest layers are held at the bulk's places, and their cut bonds are capped with H. Its top was annealed with the learned potential PET-MAD-S 1.6, and r²SCAN+rVV10 then chose among several forms. Its cell has 104 atoms.", "method": "Plane-wave PAW DFT, with a dipole correction, a 2×2 k-mesh and 0.03 eV of Gaussian smearing, from which the energies are extrapolated to none. r²SCAN+rVV10 (cutoff 570 eV) chose the structures. PBEsol (510 eV) and rev-vdW-DF2 (510 eV) relaxed those again wherever they give a value, with no wider search. All are on r²SCAN+rVV10's lattice. In the DFT code each final energy had a search for lower electronic states with collinear spins, which doesn't try every magnetic order. There is no spin–orbit, zero-point or thermal term, and no vibrations were calculated. The free atom is in each method's lowest state, which needn't be the real atom's.", "search": "The learned potentials PET-MAD-S v1.6.0 and PET-OMat-S v1.0.0 (with D3) and a third one relaxed 370 random, grown and altered starts, and any that split or came within 4.3 Å of its periodic image was dropped. r²SCAN+rVV10 at 450 eV on a 1×1 k-mesh shifted off Γ began to relax 18 of their low structures, and went on with 8, of which 4 had the full settings. A potential also chose some of the relaxations' steps, but every structure here ends on DFT's own forces (at most 0.06 eV/Å, or 0.08 in the other relaxed methods).", "definitions": "A cluster is heaped if an atom sits on top of others, or stands over 1.2 Å above one and clearly further from the slab, so an upright one counts. Any other is called flat, and can be tilted, puckered or even three-dimensional. Either may be a saddle. One under which a bond of the slab has parted counts apart, as reacted. Reactions, alloying and defects weren't searched for. But for their difference, the energies are of the lower of flat and heaped, and a positive binding is a gain.", "known_errors": "This method missed our own marks against measurements. In r²SCAN+rVV10, dimers' binding on metals had a median error of 47% (0.09 eV; always guessing the measured median gives 34%), too strong in 6 of 14, with the right sign in 10 of 11 changes over 0.1 eV. Lone atoms' binding, nearly all on metals, had a median error of 26% (0.53 eV; always guessing the measured median gives 15%), too strong in 21 of 26, with the right sign in 48 of 62 changes over 0.1 eV. Whether the flat cluster of six is the lower gave the observed wetting in 50 of 59 pairs, and wrongly said 'wets' in 9 and 'does not wet' in 0, while guessing that metals alone are wetted gets 50. No nitride, silica or passivated face was among these. A search of twice the effort from another seed, on 25 random pairs of this sort, ended over 0.1 eV lower for 8 of 129 structures and as much higher for 1 (by at most 1.2 eV, or 11% of that one's binding against free atoms). It found 6 forms that the first hadn't, and missed 3. With a denser mesh (and a metal one layer thicker) or a wider sheet, the binding per atom of 12 clusters of four against free atoms moved by at most 0.09 eV (2%). Heaped less flat moved by at most 0.11 eV (10% of its mean size), but for one case whose new search missed the lowest heap, by 2.0 eV.", "note": "Its flat form's atoms differ in height by 1.0 Å, so that form isn't a level layer.", "energies_eV": {"heaped less flat, for the whole cluster (positive if flat is lower)": {"r²SCAN+rVV10": -0.13, "rev-vdW-DF2": -0.11}, "binding per atom, against lone adatoms": {"r²SCAN+rVV10": 1.36, "PBEsol": 1.47, "rev-vdW-DF2": 1.23}, "binding of the last atom, against a lone adatom": {"r²SCAN+rVV10": 1.62, "PBEsol": 1.72, "rev-vdW-DF2": 1.37}, "energy per atom over the bulk metal": {"r²SCAN+rVV10": 2.55, "PBEsol": 2.53, "rev-vdW-DF2": 2.23}, "binding per atom, against free atoms": {"r²SCAN+rVV10": 1.59, "PBEsol": 1.55, "rev-vdW-DF2": 1.37}}, "agreement_on_the_sign": {"heaped less flat, for the whole cluster (positive if flat is lower)": "all 2 methods agree", "binding per atom, against lone adatoms": "all 3 methods agree"}, "changes_of_form": ["In PBEsol the flat cluster became heaped."], "structures_in_r²SCAN+rVV10": {"surface_cell_ang": [[12.86, 0.0], [-2.05, 12.69]], "flat": {"shape": "planar", "raised_atoms": 0, "distances_between_neighbours_ang": [2.25, 2.25, 2.37], "each_atom's_nearest_in_the_slab_ang": ["F 3.28", "F 2.11", "O 3.47"], "heights_over_the_clean_slab's_highest_atom_but_H_ang": [1.41, 0.88, 1.93], "largest_move_of_a_slab_atom_but_H_ang": 0.04, "bader_charge_e": 0.08, "atoms'_Hirshfeld_moments_muB": [0.4, 0.1, 0.4], "moment_of_the_cell_muB": 1.0, "highest_filled_and_lowest_empty_level_on_the_mesh_from_the_vacuum_eV": [-4.07, -3.07], "binding_within_the_cluster_lifted_off_and_frozen_eV": 3.98, "binding_of_that_frozen_cluster_to_the_slab_eV": 0.67, "distance_to_its_periodic_image_ang": 10.6, "atoms_from_its_middle_ang": ["Cu -0.07 -1.35 0.01", "Cu 1.02 0.55 -0.53", "Cu -0.95 0.79 0.52"], "nearest_slab_atoms_ang": ["F 2.50 1.21 -1.87", "Si 2.45 0.62 -3.37", "O 0.93 0.28 -3.76", "F -3.03 -1.39 -1.40"]}, "heaped": {"shape": "planar", "raised_atoms": 1, "distances_between_neighbours_ang": [2.25, 2.26, 2.35], "each_atom's_nearest_in_the_slab_ang": ["O 2.05", "F 3.46", "F 3.50"], "heights_over_the_clean_slab's_highest_atom_but_H_ang": [0.37, 1.51, 2.22], "largest_move_of_a_slab_atom_but_H_ang": 0.12, "bader_charge_e": 0.06, "atoms'_Hirshfeld_moments_muB": [0.1, 0.4, 0.4], "moment_of_the_cell_muB": 1.0, "highest_filled_and_lowest_empty_level_on_the_mesh_from_the_vacuum_eV": [-4.02, -2.92], "binding_within_the_cluster_lifted_off_and_frozen_eV": 3.97, "binding_of_that_frozen_cluster_to_the_slab_eV": 0.79, "distance_to_its_periodic_image_ang": 10.7, "atoms_from_its_middle_ang": ["Cu -0.81 0.04 -1.00", "Cu 0.80 -1.07 0.14", "Cu 0.00 1.03 0.85"], "nearest_slab_atoms_ang": ["O -1.84 0.23 -2.75", "F -3.41 -1.26 -1.38", "Si -0.88 1.05 -3.80", "Si -3.19 -0.70 -2.82", "O 0.59 0.40 -3.74", "F 2.18 1.39 -1.87"]}}, "lone_adatom": {"binding_against_the_free_atom_eV": {"r²SCAN+rVV10": 0.23, "PBEsol": 0.08, "rev-vdW-DF2": 0.14}, "in_r²SCAN+rVV10": {"each_atom's_nearest_in_the_slab_ang": ["O 3.00, O 3.19, O 3.27, O 3.28, F 3.31"], "heights_over_the_clean_slab's_highest_atom_but_H_ang": [0.54], "largest_move_of_a_slab_atom_but_H_ang": 0.03, "bader_charge_e": 0.08, "atoms'_Hirshfeld_moments_muB": [0.8], "moment_of_the_cell_muB": 1.0, "highest_filled_and_lowest_empty_level_on_the_mesh_from_the_vacuum_eV": [-5.29, -3.85]}}, "free_atom's_unpaired_electrons": {"r²SCAN+rVV10": 1.0, "PBEsol": 1.0, "rev-vdW-DF2": 1.0, "HSE06+D3(BJ)": 1.0}, "bulk_metal_cohesive_energy_eV": {"r²SCAN+rVV10": 4.14, "PBEsol": 4.08, "rev-vdW-DF2": 3.6}, "clean_slab_in_r²SCAN+rVV10": {"band_edges_from_the_vacuum_on_a_2x2_mesh_through_Gamma_eV": [-9.39, -2.32]}, "other_runs": "Those of the lone adatom, the clean slab and the other references are in this pair's record of two atoms, and each smaller cluster's in its own.", "run_times": ["relaxations with a learned potential, and not DFT, 4 runs (107 atoms): 1 to 14 s each on one shared H100.", "search for a cluster's structures on the learned potential PET-MAD-S v1.6.0 (107 atoms): 404 s on 8 vCPUs (Intel Xeon).", "search for a cluster's structures on the learned potential PET-OMat-S v1.0.0 (107 atoms): 433 s on 8 vCPUs (AMD EPYC).", "r²SCAN+rVV10 points of a first look at a cluster, in the DFT code, 11 runs (107 atoms): 94 to 300 s each on 8 vCPUs (AMD EPYC, Intel Xeon).", "r²SCAN+rVV10 points of a first look at a cluster (first steps chosen on PET-MAD-S v1.6.0, corrected to them), in the DFT code, 4 runs (107 atoms): 195 to 277 s each on 8 vCPUs (AMD EPYC, Intel Xeon).", "r²SCAN+rVV10 points of a first look at a cluster (first steps chosen on PET-OMat-S v1.0.0, corrected to them), in the DFT code, 3 runs (107 atoms): 196 to 377 s each on 8 vCPUs (Intel Xeon).", "r²SCAN+rVV10 points that relax a cluster, in the DFT code, 8 runs (107 atoms): 150 to 408 s each on 8 vCPUs (AMD EPYC, Intel Xeon).", "r²SCAN+rVV10 points that relax a cluster, with the search for lower states, in the DFT code, 4 runs (107 atoms): 267 to 1,123 s each on 16 vCPUs (AMD EPYC, Intel Xeon).", "PBEsol points that relax a cluster, with the search for lower states, in the DFT code, 2 runs (107 atoms): 134 to 298 s each on 16 vCPUs (AMD EPYC, Intel Xeon).", "rev-vdW-DF2 points that relax a cluster, with the search for lower states, in the DFT code, 2 runs (107 atoms): 190 to 255 s each on 16 vCPUs (AMD EPYC).", "r²SCAN+rVV10 single points of a cluster lifted off its slab, with the search for lower states, in the DFT code, 2 runs (3 atoms): 116 to 178 s each on 8 vCPUs (Intel Xeon)."]}